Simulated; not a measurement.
{"formula": "Hf2Mn7", "space_group": "C2", "property": "magnetic ground state among collinear orders", "method": {"name": "r²SCAN", "program": "dft", "known_error": "On metals of V to Ni other than oxides and halides in our tests, it told rightly whether a magnet has a net moment or is an antiferromagnet in 82 of 96, made strong magnets' net moments 14% too large on average, and gave moments to 13 of 22 that have no magnetic order. Its competing phases and elements may have used any of our builds. Put on one zero, their energies agreed within 0.13 meV per atom in nine of ten, but about one magnetic run in fifty ended in another state."}, "notes": ["The moments are spins alone, and a site's is that within a sphere whose radius is about 0.4 of its atom's shortest bond.", "A label such as Hf1 counts that element's sites, in the structure's order.", "The values with spin–orbit coupling rest on a further run, with no atom moved and the spins started along c. All the others leave it out.", "Plain r²SCAN's moments in the antiferromagnetic metals that we tested were about right where the measured ones are large, but 1 to 2 μB too high where those are about 2 μB or less. Plain r²SCAN also gives moments, small or large, to many metals that have no magnetic order.", "r²SCAN's large moments on Mn made several metals' volumes over 5% too large in our tests."], "caution": "Some of these results are doubtful; see the notes after them.", "values": {"magnetic_order": "antiferromagnetic", "kind_of_order_is_decided_in_this_method": null, "net_moment_μB_per_formula_unit": 0.0, "site_moments_μB": {"Hf1": [0.08, -0.08], "Mn2": [2.93, -2.93], "Mn4": [3.62, -3.62], "Mn8": [3.6, -3.6], "Mn1": [3.83, -3.83], "Mn7": [3.85, -3.85], "Mn6": [2.94, -2.94], "Mn5": [3.01, -3.01], "Mn3": [2.88, -2.88]}, "with_spin_orbit": {"sizes_of_spin_moments_μB": {"Mn": {"from": 2.88, "to": 3.85}}}, "without_it_on_the_same_k_points": {"sizes_of_spin_moments_μB": {"Mn": {"from": 2.88, "to": 3.85}}}, "list_of_orders": [{"order": "the ground state's order (spins opposed in all of the Mn3–Mn6 pairs at 2.46 Å, all of the Mn5–Mn6 pairs at 2.47 Å, all of the Mn3–Mn5 pairs at 2.49 Å and all of the Mn7–Mn8 pairs at 2.63 Å)", "energy_meV_per_magnetic_atom": -157}, {"order": "spins opposed in half of the Mn3–Mn6 pairs at 2.46 Å, all of the Mn5–Mn6 pairs at 2.47 Å, half of the Mn3–Mn5 pairs at 2.49 Å and half of the Mn7–Mn8 pairs at 2.63 Å", "energy_meV_per_magnetic_atom": -134}, {"order": "spins opposed in all of the Mn3–Mn6 pairs at 2.46 Å, all of the Mn5–Mn6 pairs at 2.47 Å, none of the Mn3–Mn5 pairs at 2.49 Å and all of the Mn7–Mn8 pairs at 2.63 Å", "energy_meV_per_magnetic_atom": -123}, {"order": "parallel spins on Mn2, Mn4, Mn8, Mn1, Mn7, Mn6, Mn5 and Mn3 with Hf2 and Hf1 opposed", "energy_meV_per_magnetic_atom": 0}]}, "structure": {"cell": {"a": 8.704, "b": 5.041, "c": 13.088, "beta": 102.78}, "sites": [["Hf", "4c", 0.07, 0, 0.2081], ["Hf", "4c", 0.1533, 0.9932, 0.4565], ["Mn", "2a", 0, 0.6722, 0], ["Mn", "2b", 0, 0.5053, 0.5], ["Mn", "4c", 0.1108, 0.4859, 0.3351], ["Mn", "4c", 0.1106, 0.5144, 0.8376], ["Mn", "4c", 0.1364, 0.2385, 0.6642], ["Mn", "4c", 0.1414, 0.7477, 0.662], ["Mn", "4c", 0.1615, 0.1383, 0.9993], ["Mn", "4c", 0.2181, 0.511, 0.1619]], "relaxed_in": "r²SCAN", "starting_structure": "a guess, made by putting other elements into a known structure and scaling its cell"}, "ground_state": {"method": "r²SCAN", "program": "dft", "energy_above_hull_meV_per_atom": 66}, "notes_on_the_results": {"notes": ["By their coarse meshes of k-points, the list's energies can be several meV off.", "The crystal's relaxation began in space group R-3m with 18 atoms in the primitive cell, and didn't keep that symmetry.", "Another structure of this formula, one built by analogy with a form of Hf₂Co₇, in space group Fmm2, lies 55 meV per atom below the crystal.", "Spins are opposed in all of the Mn3–Mn6 pairs at 2.46 Å and in all of the Mn5–Mn6 pairs at 2.47 Å.", "This is the lowest state found from 113 collinear starts. The list's distances and energies, per Mn, are from rougher runs with fewer k-points, on one structure close to the final one. With the two compared states relaxed and with the full k-points, this state lies 241 meV per Mn below the state whose large Mn spins are parallel. In the list, the lowest state with parallel spins has a net 21.3 μB per formula unit, and the compared run has 21.8. The list leaves out further states, from −102 up.", "A start with parallel spins that is relaxed from this order's structure ends 119 meV per Mn above it. So the larger difference holds a change of structure, and isn't only a coupling of the spins."]}}